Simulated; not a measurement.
{"series": "Reactions of Cu(acac)2 in the gas: exchange at Cu–acac", "what_changes": "the other molecule", "about": "These values are gathered from the members' own records, and the series may have further members that aren't given here. A pair of members is compared in the methods that have both. The methods disagree on it if two put it in opposite orders, each by more than any stated margin, and it's otherwise too close to tell if one is within that margin. Signs are counted likewise. A percentage is null where the mean size is within the margin. Agreement between methods doesn't show that they're right.", "quantities": [{"quantity": "the reaction's enthalpy at 298 K, in kJ/mol", "methods_and_checks": ["Single points in def2-TZVPD in PySCF, on ωB97X-D3(BJ) structures (or in a few cases ωB97X-V's) that the learned potential OrbMol-v2 proposed, with harmonic thermal terms. Each is one reaction of free molecules in the gas, which was listed by rule, and the pair may react faster in another way. Against measurements on small molecules, ωB97M-V missed three of our five marks. Its reaction enthalpies are off by 7 kJ/mol on average (8%) in 27 cases with no transition metal, which passed, and by 20 (24%) in 14 with one, which missed. Its 16 rates of abstraction are off threefold on average, which passed. Its 12 other rates are off twentyfold, and their changes between like cases by 106%, which missed. The worst are its only two of transition metals: Ti(NMe2)4 with NH3 is ten million times too slow, for no known reason, and Fe(CO)4 with H2, which changes spin, 20,000 times too fast. Its 20 activation energies are off by 7 kJ/mol (42%), which missed. In that order CCSD(T), which lacks that Ti case, is off by 6%, 16%, elevenfold, eightfold and 21%. Four more cases have no calculated rate. Nearly all the rates are of silanes and germanes, and none is of Mo, W, Ru, Rh or Ir, nor of an exchange between centres, a silylation, an addition to an oxo or a transfer of O."], "members": [{"member": "Cu(acac)2 + (CH3)2NNH2 → Cu(CH3N(CH3)NH)(acac) + Hacac (acac is acetylacetonate, C5H7O2)", "ωB97M-V": 68.2, "PW6B95-D3(BJ)": 66.1, "PBE0-D3(BJ)": 64.5, "r²SCAN-D4": 72.5}, {"member": "Cu(acac)2 + (CH3)3CNH2 → Cu((CH3)3CNH)(acac) + Hacac (acac is acetylacetonate, C5H7O2)", "ωB97M-V": 96.0, "PW6B95-D3(BJ)": 92.8, "PBE0-D3(BJ)": 86.8, "r²SCAN-D4": 84.1}, {"member": "Cu(acac)2 + Al(C2H5)3 → Cu(C2H5)(acac) + Al(C2H5)2(acac) (acac is acetylacetonate, C5H7O2)", "note": "Its own record has doubts.", "ωB97M-V": -108.4, "PW6B95-D3(BJ)": -108.5, "PBE0-D3(BJ)": -105.6, "r²SCAN-D4": -112.0}, {"member": "Cu(acac)2 + Al(CH3)2Cl → Cu(acac)Cl + Al(acac)(CH3)2 (acac is acetylacetonate, C5H7O2)", "ωB97M-V": -75.0, "PW6B95-D3(BJ)": -78.6, "PBE0-D3(BJ)": -76.8, "r²SCAN-D4": -78.3}, {"member": "Cu(acac)2 + Al(CH3)3 → Cu(acac)(CH3) + Al(acac)(CH3)2 (acac is acetylacetonate, C5H7O2)", "note": "Its own record has doubts.", "ωB97M-V": -93.7, "PW6B95-D3(BJ)": -93.6, "PBE0-D3(BJ)": -91.2, "r²SCAN-D4": -93.4}, {"member": "Cu(acac)2 + AlCl3 → Cu(acac)Cl + Al(acac)Cl2 (acac is acetylacetonate, C5H7O2)", "ωB97M-V": -118.3, "PW6B95-D3(BJ)": -121.9, "PBE0-D3(BJ)": -121.1, "r²SCAN-D4": -121.3}, {"member": "Cu(acac)2 + AlH(CH3)2 → CuH(acac) + Al(acac)(CH3)2 (acac is acetylacetonate, C5H7O2)", "note": "Its own record has doubts.", "ωB97M-V": -112.4, "PW6B95-D3(BJ)": -109.0, "PBE0-D3(BJ)": -108.3, "r²SCAN-D4": -109.5}, {"member": "Cu(acac)2 + AlH3 → CuH(acac) + AlH2(acac) (acac is acetylacetonate, C5H7O2)", "note": "Its own record has doubts.", "ωB97M-V": -111.4, "PW6B95-D3(BJ)": -109.9, "PBE0-D3(BJ)": -108.9, "r²SCAN-D4": -110.2}, {"member": "Cu(acac)2 + AlI3 → Cu(acac)I + Al(acac)I2 (acac is acetylacetonate, C5H7O2)", "ωB97M-V": -144.5, "PW6B95-D3(BJ)": -145.5, "PBE0-D3(BJ)": -144.5, "r²SCAN-D4": -151.3}, {"member": "Cu(acac)2 + BCl3 → Cu(acac)Cl + BCl2OC(CH3)(CHC(CH3)(O)) (acac is acetylacetonate, C5H7O2)", "ωB97M-V": -79.1, "PW6B95-D3(BJ)": -77.5, "PBE0-D3(BJ)": -80.3, "r²SCAN-D4": -74.6}, {"member": "Cu(acac)2 + BH3 → CuH(acac) + BH2OC(CH3)(CHC(CH3)(O)) (acac is acetylacetonate, C5H7O2)", "ωB97M-V": -29.8, "PW6B95-D3(BJ)": -31.6, "PBE0-D3(BJ)": -34.3, "r²SCAN-D4": -25.5}, {"member": "Cu(acac)2 + CH3CH(CH3)OH → Cu(CH3CH(CH3)O)(acac) + Hacac (acac is acetylacetonate, C5H7O2)", "ωB97M-V": 98.2, "PW6B95-D3(BJ)": 96.0, "PBE0-D3(BJ)": 91.7, "r²SCAN-D4": 89.6}, {"member": "Cu(acac)2 + CH3OH → Cu(CH3O)(acac) + Hacac (acac is acetylacetonate, C5H7O2)", "ωB97M-V": 104.0, "PW6B95-D3(BJ)": 102.5, "PBE0-D3(BJ)": 97.5, "r²SCAN-D4": 96.3}, {"member": "Cu(acac)2 + H2O2 → Cu(acac)(OOH) + Hacac (acac is acetylacetonate, C5H7O2)", "ωB97M-V": 77.2, "PW6B95-D3(BJ)": 75.1, "PBE0-D3(BJ)": 74.4, "r²SCAN-D4": 68.6}, {"member": "Cu(acac)2 + HCOOH → Cu(HCOO)(acac) + Hacac (acac is acetylacetonate, C5H7O2)", "note": "Its own record has doubts.", "ωB97M-V": 20.0, "PW6B95-D3(BJ)": 18.7, "PBE0-D3(BJ)": 17.8, "r²SCAN-D4": 19.1}, {"member": "Cu(acac)2 + HCl → Cu(acac)Cl + Hacac (acac is acetylacetonate, C5H7O2)", "ωB97M-V": 17.8, "PW6B95-D3(BJ)": 14.5, "PBE0-D3(BJ)": 8.6, "r²SCAN-D4": 14.2}, {"member": "Cu(acac)2 + HI → Cu(acac)I + Hacac (acac is acetylacetonate, C5H7O2)", "note": "Its own record has doubts.", "ωB97M-V": -4.6, "PW6B95-D3(BJ)": -12.7, "PBE0-D3(BJ)": -19.9, "r²SCAN-D4": -14.8}, {"member": "Cu(acac)2 + HN(CH3)2 → Cu(N(CH3)2)(acac) + Hacac (acac is acetylacetonate, C5H7O2)", "ωB97M-V": 90.6, "PW6B95-D3(BJ)": 87.0, "PBE0-D3(BJ)": 80.3, "r²SCAN-D4": 75.3}, {"member": "Cu(acac)2 + N2H4 → Cu(NH2NH)(acac) + Hacac (acac is acetylacetonate, C5H7O2)", "ωB97M-V": 69.8, "PW6B95-D3(BJ)": 71.3, "PBE0-D3(BJ)": 68.0, "r²SCAN-D4": 77.1}, {"member": "Cu(acac)2 + Si2H6 → Cu(SiH3)(acac) + SiH3OC(CH3)(CHC(CH3)(O)) (acac is acetylacetonate, C5H7O2)", "ωB97M-V": 75.3, "PW6B95-D3(BJ)": 81.6, "PBE0-D3(BJ)": 88.5, "r²SCAN-D4": 88.6}, {"member": "Cu(acac)2 + Si2H6 → CuH(acac) + CH3C(O)CHC(CH3)OSiH2SiH3 (acac is acetylacetonate, C5H7O2)", "note": "Its own record has doubts.", "ωB97M-V": 109.7, "PW6B95-D3(BJ)": 115.6, "PBE0-D3(BJ)": 119.2, "r²SCAN-D4": 126.8}, {"member": "Cu(acac)2 + SiCl4 → Cu(acac)Cl + SiCl3OC(CH3)(CHC(CH3)(O)) (acac is acetylacetonate, C5H7O2)", "ωB97M-V": 36.5, "PW6B95-D3(BJ)": 33.3, "PBE0-D3(BJ)": 36.5, "r²SCAN-D4": 38.5}, {"member": "Cu(acac)2 + SiH(CH3)3 → CuH(acac) + Si(CH3)3(OC(CH3)(CHC(CH3)(O))) (acac is acetylacetonate, C5H7O2)", "ωB97M-V": 91.6, "PW6B95-D3(BJ)": 99.2, "PBE0-D3(BJ)": 99.6, "r²SCAN-D4": 106.8}, {"member": "Cu(acac)2 + SiH2Cl2 → Cu(SiHCl2)(acac) + Hacac (acac is acetylacetonate, C5H7O2)", "ωB97M-V": 112.6, "PW6B95-D3(BJ)": 109.5, "PBE0-D3(BJ)": 98.2, "r²SCAN-D4": 105.2}, {"member": "Cu(acac)2 + SiH2Cl2 → Cu(acac)Cl + SiH2ClOC(CH3)(CHC(CH3)(O)) (acac is acetylacetonate, C5H7O2)", "ωB97M-V": 31.3, "PW6B95-D3(BJ)": 28.0, "PBE0-D3(BJ)": 30.9, "r²SCAN-D4": 33.5}, {"member": "Cu(acac)2 + SiH2Cl2 → CuH(acac) + SiHCl2OC(CH3)(CHC(CH3)(O)) (acac is acetylacetonate, C5H7O2)", "ωB97M-V": 69.2, "PW6B95-D3(BJ)": 74.9, "PBE0-D3(BJ)": 76.4, "r²SCAN-D4": 80.6}, {"member": "Cu(acac)2 + SiH2I2 → Cu(acac)I + SiH2IOC(CH3)(CHC(CH3)(O)) (acac is acetylacetonate, C5H7O2)", "note": "Its own record has doubts.", "ωB97M-V": -7.6, "PW6B95-D3(BJ)": -11.4, "PBE0-D3(BJ)": -8.1, "r²SCAN-D4": -11.8}, {"member": "Cu(acac)2 + SiH3N(CH3)2 → Cu(N(CH3)2)(acac) + SiH3OC(CH3)(CHC(CH3)(O)) (acac is acetylacetonate, C5H7O2)", "ωB97M-V": 95.1, "PW6B95-D3(BJ)": 90.2, "PBE0-D3(BJ)": 93.1, "r²SCAN-D4": 86.7}, {"member": "Cu(acac)2 + SiH4 → Cu(SiH3)(acac) + Hacac (acac is acetylacetonate, C5H7O2)", "ωB97M-V": 124.0, "PW6B95-D3(BJ)": 123.2, "PBE0-D3(BJ)": 111.4, "r²SCAN-D4": 120.4}, {"member": "Cu(acac)2 + SiHCl3 → Cu(SiCl3)(acac) + Hacac (acac is acetylacetonate, C5H7O2)", "ωB97M-V": 105.7, "PW6B95-D3(BJ)": 102.2, "PBE0-D3(BJ)": 90.9, "r²SCAN-D4": 98.5}, {"member": "Cu(acac)2 + TiCl4 → Cu(acac)Cl + Ti(acac)Cl3 (acac is acetylacetonate, C5H7O2)", "ωB97M-V": -10.7, "PW6B95-D3(BJ)": -13.3, "PBE0-D3(BJ)": -12.7, "r²SCAN-D4": -11.2}, {"member": "Cu(acac)2 + Zn(C2H5)2 → Cu(C2H5)(acac) + Zn(C2H5)(acac) (acac is acetylacetonate, C5H7O2)", "note": "Its own record has doubts.", "ωB97M-V": 12.6, "PW6B95-D3(BJ)": 13.4, "PBE0-D3(BJ)": 13.2, "r²SCAN-D4": 10.4}], "agreement": {"margin": 4.0, "all methods": {"on_each_member's_sign": {"agree": 32, "disagree": 0}, "on_each_pair's_order": {"agree": 453, "disagree": 12, "too_close_to_tell": 31}}, "PW6B95-D3(BJ) against ωB97M-V": {"on_each_member's_sign": {"agree": 32, "disagree": 0}, "on_each_pair's_order": {"agree": 468, "disagree": 1, "too_close_to_tell": 27}, "mean_difference": -0.884, "mean_absolute_difference_as_percent_of_the_mean_size": 4.0, "mean_absolute_difference_in_changes_between_members_as_percent_of_their_mean_size": 4.1}, "PBE0-D3(BJ) against ωB97M-V": {"on_each_member's_sign": {"agree": 32, "disagree": 0}, "on_each_pair's_order": {"agree": 460, "disagree": 7, "too_close_to_tell": 29}, "mean_difference": -2.32, "mean_absolute_difference_as_percent_of_the_mean_size": 7.3, "mean_absolute_difference_in_changes_between_members_as_percent_of_their_mean_size": 8.3}, "r²SCAN-D4 against ωB97M-V": {"on_each_member's_sign": {"agree": 32, "disagree": 0}, "on_each_pair's_order": {"agree": 458, "disagree": 10, "too_close_to_tell": 28}, "mean_difference": -0.969, "mean_absolute_difference_as_percent_of_the_mean_size": 8.5, "mean_absolute_difference_in_changes_between_members_as_percent_of_their_mean_size": 9.4}}}, {"quantity": "the enthalpy of the fastest path's highest saddle over the free reactants at 298 K, in kJ/mol", "methods_and_checks": ["Single points in def2-TZVPD in PySCF, on ωB97X-D3(BJ) structures (or in a few cases ωB97X-V's) that the learned potential OrbMol-v2 proposed, with harmonic thermal terms. Each is one reaction of free molecules in the gas, which was listed by rule, and the pair may react faster in another way. Against measurements on small molecules, ωB97M-V missed three of our five marks. Its reaction enthalpies are off by 7 kJ/mol on average (8%) in 27 cases with no transition metal, which passed, and by 20 (24%) in 14 with one, which missed. Its 16 rates of abstraction are off threefold on average, which passed. Its 12 other rates are off twentyfold, and their changes between like cases by 106%, which missed. The worst are its only two of transition metals: Ti(NMe2)4 with NH3 is ten million times too slow, for no known reason, and Fe(CO)4 with H2, which changes spin, 20,000 times too fast. Its 20 activation energies are off by 7 kJ/mol (42%), which missed. In that order CCSD(T), which lacks that Ti case, is off by 6%, 16%, elevenfold, eightfold and 21%. Four more cases have no calculated rate. Nearly all the rates are of silanes and germanes, and none is of Mo, W, Ru, Rh or Ir, nor of an exchange between centres, a silylation, an addition to an oxo or a transfer of O."], "members": [{"member": "Cu(acac)2 + (CH3)2NNH2 → Cu(CH3N(CH3)NH)(acac) + Hacac (acac is acetylacetonate, C5H7O2)", "ωB97M-V": 41.8, "PW6B95-D3(BJ)": 44.4, "PBE0-D3(BJ)": 34.4, "r²SCAN-D4": 27.7}, {"member": "Cu(acac)2 + Al(C2H5)3 → Cu(C2H5)(acac) + Al(C2H5)2(acac) (acac is acetylacetonate, C5H7O2)", "note": "Its own record has doubts.", "ωB97M-V": -24.9, "PW6B95-D3(BJ)": -27.5, "PBE0-D3(BJ)": -17.3, "r²SCAN-D4": -23.7}, {"member": "Cu(acac)2 + Al(CH3)3 → Cu(acac)(CH3) + Al(acac)(CH3)2 (acac is acetylacetonate, C5H7O2)", "note": "Its own record has doubts.", "ωB97M-V": -10.8, "PW6B95-D3(BJ)": -13.6, "PBE0-D3(BJ)": -1.5, "r²SCAN-D4": -5.4}, {"member": "Cu(acac)2 + AlH(CH3)2 → CuH(acac) + Al(acac)(CH3)2 (acac is acetylacetonate, C5H7O2)", "note": "Its own record has doubts.", "ωB97M-V": -104.8, "PW6B95-D3(BJ)": -104.9, "PBE0-D3(BJ)": -103.8, "r²SCAN-D4": -107.1}, {"member": "Cu(acac)2 + AlH3 → CuH(acac) + AlH2(acac) (acac is acetylacetonate, C5H7O2)", "note": "Its own record has doubts.", "ωB97M-V": -105.6, "PW6B95-D3(BJ)": -106.4, "PBE0-D3(BJ)": -106.2, "r²SCAN-D4": -110.6}, {"member": "Cu(acac)2 + HCOOH → Cu(HCOO)(acac) + Hacac (acac is acetylacetonate, C5H7O2)", "note": "Its own record has doubts.", "ωB97M-V": -4.6, "PW6B95-D3(BJ)": -0.5, "PBE0-D3(BJ)": -2.7, "r²SCAN-D4": -5.5}, {"member": "Cu(acac)2 + HCl → Cu(acac)Cl + Hacac (acac is acetylacetonate, C5H7O2)", "ωB97M-V": 21.4, "PW6B95-D3(BJ)": 27.1, "PBE0-D3(BJ)": 22.7, "r²SCAN-D4": 25.2}, {"member": "Cu(acac)2 + HI → Cu(acac)I + Hacac (acac is acetylacetonate, C5H7O2)", "note": "Its own record has doubts.", "ωB97M-V": -4.5, "PW6B95-D3(BJ)": -2.6, "PBE0-D3(BJ)": -14.6, "r²SCAN-D4": -12.7}, {"member": "Cu(acac)2 + HN(CH3)2 → Cu(N(CH3)2)(acac) + Hacac (acac is acetylacetonate, C5H7O2)", "ωB97M-V": 73.7, "PW6B95-D3(BJ)": 75.0, "PBE0-D3(BJ)": 69.2, "r²SCAN-D4": 60.4}, {"member": "Cu(acac)2 + N2H4 → Cu(NH2NH)(acac) + Hacac (acac is acetylacetonate, C5H7O2)", "ωB97M-V": 50.7, "PW6B95-D3(BJ)": 52.3, "PBE0-D3(BJ)": 43.0, "r²SCAN-D4": 35.9}, {"member": "Cu(acac)2 + Si2H6 → Cu(SiH3)(acac) + SiH3OC(CH3)(CHC(CH3)(O)) (acac is acetylacetonate, C5H7O2)", "ωB97M-V": 118.8, "PW6B95-D3(BJ)": 112.7, "PBE0-D3(BJ)": 115.5, "r²SCAN-D4": 107.2}, {"member": "Cu(acac)2 + Si2H6 → CuH(acac) + CH3C(O)CHC(CH3)OSiH2SiH3 (acac is acetylacetonate, C5H7O2)", "note": "Its own record has doubts.", "ωB97M-V": 79.1, "PW6B95-D3(BJ)": 71.5, "PBE0-D3(BJ)": 76.4, "r²SCAN-D4": 73.8}, {"member": "Cu(acac)2 + SiCl4 → Cu(acac)Cl + SiCl3OC(CH3)(CHC(CH3)(O)) (acac is acetylacetonate, C5H7O2)", "ωB97M-V": 37.7, "PW6B95-D3(BJ)": 37.9, "PBE0-D3(BJ)": 43.3, "r²SCAN-D4": 48.3}, {"member": "Cu(acac)2 + SiH(CH3)3 → CuH(acac) + Si(CH3)3(OC(CH3)(CHC(CH3)(O))) (acac is acetylacetonate, C5H7O2)", "ωB97M-V": 86.5, "PW6B95-D3(BJ)": 86.2, "PBE0-D3(BJ)": 90.3, "r²SCAN-D4": 90.7}, {"member": "Cu(acac)2 + SiH2Cl2 → Cu(SiHCl2)(acac) + Hacac (acac is acetylacetonate, C5H7O2)", "ωB97M-V": 141.8, "PW6B95-D3(BJ)": 133.9, "PBE0-D3(BJ)": 117.0, "r²SCAN-D4": 109.3}, {"member": "Cu(acac)2 + SiH2Cl2 → Cu(acac)Cl + SiH2ClOC(CH3)(CHC(CH3)(O)) (acac is acetylacetonate, C5H7O2)", "ωB97M-V": 46.1, "PW6B95-D3(BJ)": 39.6, "PBE0-D3(BJ)": 49.6, "r²SCAN-D4": 55.1}, {"member": "Cu(acac)2 + SiH2Cl2 → CuH(acac) + SiHCl2OC(CH3)(CHC(CH3)(O)) (acac is acetylacetonate, C5H7O2)", "ωB97M-V": 44.8, "PW6B95-D3(BJ)": 38.4, "PBE0-D3(BJ)": 43.5, "r²SCAN-D4": 46.1}, {"member": "Cu(acac)2 + SiH2I2 → Cu(acac)I + SiH2IOC(CH3)(CHC(CH3)(O)) (acac is acetylacetonate, C5H7O2)", "note": "Its own record has doubts.", "ωB97M-V": 26.2, "PW6B95-D3(BJ)": 21.1, "PBE0-D3(BJ)": 28.3, "r²SCAN-D4": 34.6}, {"member": "Cu(acac)2 + SiH3N(CH3)2 → Cu(N(CH3)2)(acac) + SiH3OC(CH3)(CHC(CH3)(O)) (acac is acetylacetonate, C5H7O2)", "ωB97M-V": 67.3, "PW6B95-D3(BJ)": 66.0, "PBE0-D3(BJ)": 72.8, "r²SCAN-D4": 62.0}, {"member": "Cu(acac)2 + SiH4 → Cu(SiH3)(acac) + Hacac (acac is acetylacetonate, C5H7O2)", "ωB97M-V": 152.0, "PW6B95-D3(BJ)": 145.5, "PBE0-D3(BJ)": 127.7, "r²SCAN-D4": 120.7}, {"member": "Cu(acac)2 + SiHCl3 → Cu(SiCl3)(acac) + Hacac (acac is acetylacetonate, C5H7O2)", "ωB97M-V": 134.1, "PW6B95-D3(BJ)": 125.8, "PBE0-D3(BJ)": 110.8, "r²SCAN-D4": 105.2}, {"member": "Cu(acac)2 + Zn(C2H5)2 → Cu(C2H5)(acac) + Zn(C2H5)(acac) (acac is acetylacetonate, C5H7O2)", "note": "Its own record has doubts.", "ωB97M-V": -25.5, "PW6B95-D3(BJ)": -24.1, "PBE0-D3(BJ)": -19.9, "r²SCAN-D4": -26.1}], "agreement": {"margin": 4.0, "all methods": {"on_each_member's_sign": {"agree": 19, "disagree": 0, "too_close_to_tell": 3}, "on_each_pair's_order": {"agree": 207, "disagree": 10, "too_close_to_tell": 14}}, "PW6B95-D3(BJ) against ωB97M-V": {"on_each_member's_sign": {"agree": 20, "disagree": 0, "too_close_to_tell": 2}, "on_each_pair's_order": {"agree": 221, "disagree": 2, "too_close_to_tell": 8}, "mean_difference": -1.98, "mean_absolute_difference_as_percent_of_the_mean_size": 5.8, "mean_absolute_difference_in_changes_between_members_as_percent_of_their_mean_size": 6.2}, "PBE0-D3(BJ) against ωB97M-V": {"on_each_member's_sign": {"agree": 20, "disagree": 0, "too_close_to_tell": 2}, "on_each_pair's_order": {"agree": 214, "disagree": 4, "too_close_to_tell": 13}, "mean_difference": -2.85, "mean_absolute_difference_as_percent_of_the_mean_size": 11.2, "mean_absolute_difference_in_changes_between_members_as_percent_of_their_mean_size": 13.6}, "r²SCAN-D4 against ωB97M-V": {"on_each_member's_sign": {"agree": 22, "disagree": 0}, "on_each_pair's_order": {"agree": 213, "disagree": 6, "too_close_to_tell": 12}, "mean_difference": -5.92, "mean_absolute_difference_as_percent_of_the_mean_size": 15.5, "mean_absolute_difference_in_changes_between_members_as_percent_of_their_mean_size": 17.8}}}]}